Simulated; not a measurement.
{"formula": "Zr4PdPt3", "space_group": "Pm", "property": "plasma frequency and Fermi velocity", "method": {"name": "r²SCAN", "program": "The DFT code and BoltzTraP2 26.3.1", "known_error": "In our tests on 28 metals, its plasma frequencies missed the measured ones by 13% in the median and were mostly too high, most of all in the magnets Fe and FeSn, at 1.7 and 2.6 times the measured."}, "notes": ["BoltzTraP2 interpolated the bands from 2629 irreducible k-points. The sums over the Fermi surface are at 300 K, without spin–orbit coupling. The plasma frequency is Drude's, unscreened. All electrons are taken to have one mean free path λ, which isn't calculated. Correlations that make electrons heavier are left out."], "structure": {"cell": {"a": 5.439, "b": 4.371, "c": 6.424, "beta": 90.13}, "sites": [["Zr", "1a", 0, 0, 0], ["Zr", "1a", 0.2064, 0, 0.4994], ["Zr", "1b", 0.4936, 0.5, 0.1455], ["Zr", "1b", 0.7108, 0.5, 0.6398], ["Pd", "1a", 0.5146, 0, 0.8679], ["Pt", "1a", 0.6879, 0, 0.3648], ["Pt", "1b", 0.012, 0.5, 0.2735], ["Pt", "1b", 0.1982, 0.5, 0.7769]], "relaxed_in": "r²SCAN", "starting_structure": "a guess, made by putting other elements into another crystal's structure, and relaxing or resizing it with learned potentials"}, "values": {"plasma_frequency_eV": 3.13, "rms_fermi_velocity_1e5_m_per_s": 3.34, "resistivity_times_mean_free_path_1e-16_ohm_m2": 17.8, "lowest_plasma_frequency_eV": 2.64, "highest_plasma_frequency_eV": 3.47, "resistivity_times_mean_free_path_along_best_axis_1e-16_ohm_m2": 14.7, "resistivity_times_mean_free_path_along_worst_axis_1e-16_ohm_m2": 24.6}, "ground_state": {"method": "r²SCAN", "program": "dft", "energy_above_hull_meV_per_atom": 8, "magnetic_order": "none"}, "notes_on_the_results": {"notes": ["The plasma frequency is 3.47 eV at 11° from the normal to the ab plane, 3.22 at 11° from a and 2.64 along b, with a root mean square of 3.13. On their own k-mesh, these sums have 0.64 states per eV and atom at the Fermi level.", "The resistivity times λ is 14.7 × 10⁻¹⁶ Ω m² at 15° from the normal to the ab plane, 16.6 at 15° from a and 24.6 along b, with a harmonic mean of 17.8."]}, "run_times": {"this_property": ["r²SCAN single point with band energies, 8 runs (8 atoms, 294 k-points): from 13 s (bands at 140 k-points) to 44 s (bands at 1,314 k-points) on 16 vCPUs (AMD EPYC), summing to 3.7 min.", "BoltzTraP2, band interpolation and Boltzmann transport, 4 runs (8 atoms): from 3 s (4 bands, 140 irreducible k-points) to 35 s (5 bands, 2,629 irreducible k-points) on 4 vCPUs (AMD EPYC), summing to 48 s.", "Together these used 62 vCPU-minutes."]}}